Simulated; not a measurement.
{"formula": "Zr5ZnIn3", "space_group": "P6_3/mcm", "property": "Bader charges", "method": {"name": "r²SCAN, with Bader's analysis of the density", "program": "our DFT code", "known_error": "In our tests on over 100 crystals, our DFT code's and VASP's mean charges of an element differed by 0.01 e in the median, and by about 0.3 e at most, in perchlorates, where our DFT code's match a calculation with all the electrons."}, "notes": ["Sites are numbered by element in the order of the structure's list, and are given only where an element's atoms differ by 0.05 e or more.", "A Bader charge is not an oxidation state: in a salt it's usually smaller, and in an alloy it also counts how the atoms share the space.", "Our own script averages the atoms' charges, and gives any maximum of the density on a bond between two like atoms of a non-metal or metalloid to those atoms.", "Electrons between the atoms, as in an electride, count as an atom's unless the density has a maximum there."], "caution": "The crystal's structure or ground state is in some doubt; see the notes after the results.", "values": {"mean_charges_e": {"Zr": 1.07, "Zn": -1.04, "In": -1.45}, "charges_of_unlike_sites_e": {"Zr1": 0.87, "Zr2": 1.21}, "mean_basin_volumes_Å3": {"Zr": 17.9, "Zn": 20.1, "In": 28.3}}, "structure": {"cell": {"a": 8.71, "c": 5.931}, "sites": [["Zr", "4d", "1/3", "2/3", 0], ["Zr", "6g", 0.2703, 0, 0.25], ["Zn", "2b", 0, 0, 0], ["In", "6g", 0.6198, 0, 0.25]], "relaxed_in": "r²SCAN", "starting_structure": "a guess, made by putting other elements into another crystal's structure, and relaxing or resizing it with learned potentials"}, "ground_state": {"method": "r²SCAN", "program": "our DFT code", "energy_above_hull_meV_per_atom": 0, "magnetic_order": "antiferromagnetic"}, "notes_on_the_results": {"notes": ["The remaining notes are on the crystal's structure and ground state.", "Only some starts reach its moments, and DFT often gives such a metal moments that the real one lacks, so this one's may not be real.", "In its magnetic order, a distortion shifts atoms by up to 0.01 Å, which is averaged out in the structure that is given."]}, "run_times": {"this_property": ["Our DFT code, r²SCAN single point with Bader charges (36 atoms, 180 k-points, spin-polarised): 2.3 min on 16 vCPUs (AMD EPYC)."]}}